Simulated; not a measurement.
{"reaction": "Ir(acac)(CO)2 + AlI3 → IrI(CO)2 + Al(acac)I2", "what": "Exchange of ligands in the gas: acac on Ir changes places with I on the Al of AlI3.", "abbreviations": {"acac": "acetylacetonate, C5H7O2"}, "about": "One reaction of two uncharged molecules in the gas. The first is a precursor for atomic layer or chemical vapour deposition, a fragment of one or the product of its earlier exchanges, and the other a co-reactant, etchant, by-product or radical that it may meet. Such reactions run where doses overlap, and are only analogues of those on a surface. The reaction was listed by rule, so the same pair may react faster in another way, and its molecules may never have been made. Each is taken as a monomer, though some, such as BH3 and many of Al's, dimerise. Formulas show which atoms are joined, and no multiple bonds.", "method": {"program": "PySCF 2.15.1, in Gaussian basis sets with density fitting. Elements beyond Kr have scalar-relativistic core potentials, and lighter ones no relativity.", "search": "The learned potential OrbMol-v2 searched each molecule's shapes, conformers and spins. It sought the path from random guesses with the bonds half made, and by drawing the free molecules together, and followed each saddle down on both sides. Isomers of one complex are taken to interconvert freely.", "structures": "The lowest few forms of each molecule and the lowest path's saddles were relaxed in ωB97X-D3(BJ), in def2-TZVP with def2-SVP on C and H. So were that path's intermediates, and the reactants' complex and the deepest one where the potential binds them by over 34 kJ/mol, in one whole spin. That functional also gave the harmonic vibrations (by finite differences), the dipoles, the Mayer bond orders and the Hirshfeld charges, whose free atoms are spherical, spin-restricted Hartree–Fock ones.", "energies": "Single points on those structures in def2-TZVPD, with no counterpoise correction. ωB97M-V is the main method, and each molecule has the spin that is lowest in it. Open shells are unrestricted, and so is a singlet saddle, pair's complex or molecule with a partly filled d shell, where ωB97X-D3(BJ) finds that lower. Those states were tested for stability only in that functional, from which the others start. The d⁰ molecules of Cr, Ru and Os were tested too, unless a doubt says otherwise, but are taken as open shells only where all four functionals prefer that by 8 kJ/mol or more, since exact exchange favours it. Other singlet molecules are restricted and untested. r²SCAN has no exact exchange, and usually puts barriers too low. Spin–orbit coupling is left out, but for the levels of free O, OH and halogen atoms, which are from separate first-order PBE0 runs in our DFT code.", "thermal_terms": "Ideal gases at 1 bar, of rigid rotors with unscaled harmonic vibrations, each in one conformer. The entropy of modes under about 100 cm⁻¹ is damped by Grimme's formula. All the methods share these terms.", "rates": "Transition-state theory from the free reactants over each saddle, with Eckart's tunnelling. That is in series with their meeting, as hard spheres 5 Å across, and with the products' parting, by detailed balance with such a meeting (or for a single product, with its falling apart at kT/h). They're forward rates, in the limit of high pressure, with any complex in a steady state. An error of 10 kJ/mol changes one eightfold at 300 °C. The shared entropies' error can be tenfold too, and isn't in the spread."}, "known_errors": ["Against measurements on small molecules, ωB97M-V missed three of our five marks. Its reaction enthalpies are off by 7 kJ/mol on average (8%) in 27 cases with no transition metal, which passed, and by 20 (24%) in 14 with one, which missed. Its 16 rates of abstraction are off threefold on average, which passed. Its 12 other rates are off twentyfold, and their changes between like cases by 106%, which missed. The worst are its only two of transition metals: Ti(NMe2)4 with NH3 is ten million times too slow, for no known reason, and Fe(CO)4 with H2, which changes spin, 20,000 times too fast. Its 20 activation energies are off by 7 kJ/mol (42%), which missed. In that order CCSD(T), which lacks that Ti case, is off by 6%, 16%, elevenfold, eightfold and 21%. Four more cases have no calculated rate. Nearly all the rates are of silanes and germanes, and none is of Mo, W, Ru, Rh or Ir, nor of an exchange between centres, a silylation, an addition to an oxo or a transfer of O.", "In 47 random cases with a rate, most of them small, a separate search from other random starts gave one over ten times higher in 1 (2%), by 300,000 times, and over ten times lower in 2.", "DFT refines only the potential's lowest saddle for a stage, unless that fails. "], "molecules": {"Ir(acac)(CO)2": {"spin": "singlet", "reacting_bonds": ["Ir–O 2.04 Å, order 0.47; summed over that group's 2 donor atoms, 0.94"], "charges_e": ["Ir +0.09"], "dipole_D": 4.24, "symmetry_number": 2}, "AlI3": {"spin": "singlet", "reacting_bonds": ["Al–I 2.43 Å, order 1.29"], "charges_e": ["Al +0.35"], "dipole_D": 0.01, "symmetry_number": 6}, "IrI(CO)2": {"spin": "singlet", "reacting_bonds": ["Ir–I 2.52 Å, order 1.04"], "charges_e": ["Ir +0.05"], "dipole_D": 1.13, "symmetry_number": 1}, "Al(acac)I2": {"spin": "singlet", "reacting_bonds": ["Al–O 1.80 Å, order 0.80; summed over that group's 2 donor atoms, 1.59"], "charges_e": ["Al +0.38"], "dipole_D": 7.44, "symmetry_number": 2}}, "reaction_enthalpy_at_298_K_kJ_mol": {"ωB97M-V": -72.6, "PW6B95-D3(BJ)": -74.6, "PBE0-D3(BJ)": -71.8, "r²SCAN-D4": -73.3, "range": "2.8 kJ/mol, 4% of their mean size", "signs": "agree"}, "of_which_zero_point_kJ_mol": -1.2, "reaction_entropy_at_298_K_J_mol_K": 22.7, "ωB97M-V_reaction_free_energy_at_1_bar_kJ_mol": {"100 °C": -81.0, "200 °C": -83.1, "300 °C": -85.2, "400 °C": -87.2}, "paths": [{"whole_spin": "singlet", "tries": 64, "path": "The lowest found. A lower one may exist.", "stages": [{"saddle_between": "the reactants' complex and an intermediate with both the old and the new bonds, by descents on the potential, whose saddle is like this one", "imaginary_mode_cm-1": "44i", "enthalpy_over_the_free_reactants_at_298_K_kJ_mol": {"ωB97M-V": -94.4, "PW6B95-D3(BJ)": -86.5, "PBE0-D3(BJ)": -84.8, "r²SCAN-D4": -74.2, "range": "20.2 kJ/mol, 24% of their mean size", "signs": "agree"}, "of_which_zero_point_kJ_mol": 1.2, "entropy_at_298_K_J_mol_K": -192.5, "parting": ["Ir–O 2.09 Å, order 0.36; summed over that group's 2 donor atoms, 0.48", "Al–I 2.52 Å, order 0.89"], "forming": ["Ir–I 2.87 Å, order 0.34", "Al–O 1.81 Å, order 0.70"], "charge_on_the_first_reactants_atoms_e": 0.18, "structure_Å": "Ir 0.00 0.00 0.00; C -0.67 -4.19 1.10; H -0.73 -4.47 0.04; H 0.10 -4.79 1.62; H -1.64 -4.41 1.59; C -0.38 -2.73 1.25; O -0.50 -2.02 0.22; C -0.01 -2.24 2.55; H 0.33 -2.97 3.28; C -0.19 -0.95 2.98; C 0.11 -0.50 4.37; H 0.80 0.36 4.33; H -0.82 -0.14 4.85; H 0.54 -1.30 4.99; O -0.69 -0.01 2.18; C 1.30 -0.41 -1.23; O 2.09 -0.68 -2.02; C 0.49 1.78 -0.12; O 0.79 2.88 -0.18; Al -2.27 0.85 2.27; I -2.78 0.66 -0.20; I -1.84 3.17 2.97; I -3.81 -0.49 3.67"}, {"no_saddle_in_DFT": "The potential has one between an intermediate with both the old and the new bonds and the products' complex. DFT converged no saddle from it.", "electronic_energy_of_the_potentials_saddle_over_the_free_reactants_kJ_mol": {"ωB97M-V": -133.8, "PW6B95-D3(BJ)": -137.3, "PBE0-D3(BJ)": -126.0, "r²SCAN-D4": -114.8, "range": "22.5 kJ/mol, 18% of their mean size", "signs": "agree"}}], "lowest_complexes_found": [{"what": "the products' complex", "enthalpy_over_the_free_reactants_at_298_K_kJ_mol": {"ωB97M-V": -199.0, "PW6B95-D3(BJ)": -197.6, "PBE0-D3(BJ)": -193.5, "r²SCAN-D4": -180.0, "range": "19.0 kJ/mol, 10% of their mean size", "signs": "agree"}, "entropy_at_298_K_J_mol_K": -176.5, "parting": ["Ir–O 3.57 Å, order 0.00", "Al–I 4.53 Å, order 0.00"], "forming": ["Ir–I 2.62 Å, order 0.75", "Al–O 1.78 Å, order 0.87; summed over that group's 2 donor atoms, 1.73"], "other_bonds_between_the_two": ["Ir–I 2.68 Å, order 0.48"], "charge_on_the_first_reactants_atoms_e": -0.02}, {"what": "the reactants' complex", "enthalpy_over_the_free_reactants_at_298_K_kJ_mol": {"ωB97M-V": -102.1, "PW6B95-D3(BJ)": -93.9, "PBE0-D3(BJ)": -90.6, "r²SCAN-D4": -80.1, "range": "22.0 kJ/mol, 24% of their mean size", "signs": "agree"}, "entropy_at_298_K_J_mol_K": -177.5, "parting": ["Ir–O 2.10 Å, order 0.38; summed over that group's 2 donor atoms, 0.62", "Al–I 2.49 Å, order 1.05"], "forming": ["Ir–I 3.14 Å, order 0.16", "Al–O 1.85 Å, order 0.63"], "charge_on_the_first_reactants_atoms_e": 0.28}]}], "rates": {"°C": [100, 200, 300, 400], "log10_rate_constant_cm3_per_molecule_and_s": {"ωB97M-V": [-9.8, -9.7, -9.7, -9.8], "PW6B95-D3(BJ)": [-9.8, -9.7, -9.7, -10.0], "PBE0-D3(BJ)": [-9.8, -9.7, -9.7, -10.1], "r²SCAN-D4": [-9.8, -9.8, -10.0, -10.7], "range": [0.0, 0.1, 0.3, 0.9]}, "ωB97M-V_log10_chance_per_collision": [0.0, 0.0, 0.0, -0.1], "ωB97M-V_limited_at_300_°C_by": "the reactants' meeting, so this is only a ceiling, and the need to line up can make the real rate far lower", "ωB97M-V_tunnelling_factor_at_the_highest_saddle": [1.0, 1.0, 1.0, 1.0]}, "doubts": ["Some of these results are doubtful; see the notes after them."], "notes_on_the_results": {"doubts": ["A stage of the singlet path has no saddle in DFT, and its rate takes that stage to be no bottleneck.", "Its highest saddle lies below the free reactants in electronic energy, where transition-state theory overstates the rate. No barrier was sought on the way into the complex before it."]}, "run_times": ["search over shapes, conformers and spins, with the learned potential OrbMol-v2, 4 runs (4 to 19 atoms): 13 to 107 s each on 4 vCPUs (AMD EPYC, Intel Xeon).", "ωB97X-D3(BJ) relaxations and vibrations, and single points in four functionals, in PySCF, 2 runs (6 to 19 atoms): 1,615 to 2,070 s each on 16 vCPUs (AMD EPYC).", "ωB97X-D3(BJ) relaxations and vibrations, and single points in four functionals, in PySCF, 2 runs (4 to 17 atoms): 127 to 1,364 s each on 8 vCPUs (AMD EPYC).", "search for a reaction's path, with the learned potential OrbMol-v2 (23 atoms): 451 s on 16 vCPUs (Intel Xeon).", "ωB97X-D3(BJ) saddle search and vibrations, and single points in four functionals, in PySCF, 2 runs (23 atoms): 4,056 to 44,529 s each on 32 vCPUs (AMD EPYC).", "ωB97X-D3(BJ) relaxation of a complex, its vibrations, and single points in four functionals, in PySCF, 3 runs (23 atoms): 5,189 to 8,449 s each on 32 vCPUs (AMD EPYC, Intel Xeon)."]}